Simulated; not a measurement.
{"material": "Fm-3m SrS(100) on Imma Zn₂SnO₄(001) [spinel (100)]", "family": "junctions of semiconductors and insulators", "design": {"substrate": "Zn2SnO4", "film": "SrS", "fit": 1}, "method": "One abrupt interface between two stoichiometric slabs in vacuum, at 0 K, with the film strained to the substrate. Indices are on the axes of each space group's standard setting. Each crystal was relaxed beforehand in r²SCAN+rVV10 in VASP. The learned potential PET-MAD ranked its faces and endings, and with D3 chose the arrangement, and but for magnetic metals and some other magnets set the film's thinning and inner displacements and each slab's far face, which DFT holds as they are. r²SCAN+rVV10 in our DFT code (PAW, 480 eV, dipole correction) relaxed up to 6 Å on each side of the interface, and the same atoms of each slab alone, for up to three pairs of endings. The values are those of the pair with the highest work of separation less the cost of its two cuts, which is the potential's less what the bare slabs gain in DFT. Band edges are those of the unstrained bulk crystals in HSE06, plus any spin–orbit shift from r²SCAN in VASP, lined up by the atoms' potentials in each slab's middle, and followed to the interface along any field there.", "check_against_measurements": {"summary": "The valence offsets were compared with published measurements on 103 pairs, whatever face was measured, and the conduction offsets on 40, many of them derived from measured gaps. They were 0.91 and 0.93 eV off (root mean square). Half of the valence offsets were within 0.38 eV, but 19 missed by over 1 eV, and the worst by 3.9 eV. Sorted afterwards, those with a face that is said to be made neutral by a partly filled plane, or with a warning of a field, did no better than predicting no change, and those with a gap of over 6 eV were about 1.2 eV off. The work and the dipole are unchecked. About a fifth of the library was added after this comparison: most of its magnets, ordered alloys and semimetals, every crystal of over 24 atoms, and those with Pr, Nd or a noble gas.", "properties": {"valence offset": {"bar": "missed, with a mean error in a change of 0.92 eV, against a bar of 0.35 and 1.76 for predicting no change", "least_change_taken_as_resolved": "0.95 eV"}, "conduction offset": {"bar": "missed, with a mean error in a change of 0.70 eV, against a bar of 0.35 and 1.42 for predicting no change", "least_change_taken_as_resolved": "0.95 eV"}}}, "known_limit": "Our DFT code often warns that a k-mesh, which is shifted off Γ, lacks the crystal's symmetry. For 107 bulk crystals with that warning, the HSE06 gaps were within 0.1 eV of VASP's. Its effect on the slabs is untested.", "warnings": ["Zn₂SnO₄ is a small ordered cell, which stands for a crystal whose mixed atoms are usually disordered. Its gap and band edges may differ from a random one's by a few tenths of an eV.", "Nothing tests how far the two crystals would react in time, or whether this interface could be grown. Other faces, endings or oxygen contents can give very different values."], "caution": "Some of these results are doubtful; see the notes after them.", "substrate": {"formula": "Zn2SnO4", "space_group": "Imma", "lattice_lengths_A": [5.984, 6.236, 8.66], "face": "(001)", "cells_in_the_ending": 1, "outer_planes_before_relaxing": "Zn, Zn₂O₄ at 0.9 Å, Zn at 1.9 Å", "on_the_relaxed_bare_face": "each element's outermost atom lies at a depth of 0.0 Å for O, 0.3 Å for Zn and 2.9 Å for Sn", "hse06_gap_eV": 2.82, "r2scan_rvv10_gap_without_spin_orbit_coupling_eV": 1.53, "spin_orbit_coupling_included": true, "bare_ionisation_energy_eV": 6.51, "bare_electron_affinity_eV": 3.7}, "film": {"formula": "SrS", "space_group": "Fm-3m", "lattice_lengths_A": [6.025, 6.025, 6.025], "face": "(100)", "cells_in_the_ending": 1, "outer_planes_before_relaxing": "SrS, SrS at 3.0 Å", "on_the_relaxed_bare_face": "each element's outermost atom lies at a depth of 0.0 Å for S and 0.1 Å for Sr", "note": "The lattice lengths are the unstrained crystal's, and the bare levels the strained film's.", "hse06_gap_eV": 3.42, "r2scan_rvv10_gap_without_spin_orbit_coupling_eV": 2.86, "spin_orbit_coupling_included": true, "bare_ionisation_energy_eV": 5.2, "bare_electron_affinity_eV": 1.79}, "fit": "2 cells of SrS(100) on 1 of Zn₂SnO₄(001), with [010] along [100], in 37.3 Å² and 108 atoms; the film is strained by +3.5% and −0.7% in the plane and −0.2% along its normal", "values": {"valence_offset_eV": 1.11, "conduction_offset_eV": 1.71, "work_of_separation_J_per_m2": 1.27, "shortest_distance_across_A": 2.26, "interface_dipole_eV": -0.2, "alignment": "staggered (type II), with the lower conduction edge in Zn₂SnO₄ and the higher valence edge in SrS"}, "standard_errors": {}, "definitions": {"valence_offset_eV": "The film's valence edge less the substrate's.", "conduction_offset_eV": "The film's conduction edge less the substrate's.", "work_of_separation_J_per_m2": "The energy to part the interface into two relaxed slabs, with the film still strained.", "shortest_distance_across_A": "The shortest distance between an atom of the substrate and one of the film.", "interface_dipole_eV": "How far joining raises the film's levels against the substrate's, from where a common vacuum level puts them."}, "search": ["the learned potential PET-MAD, with D3's dispersion, relaxed 32 placings of 2 pairs of endings, and has a work of separation of 1.27 J/m² for this one", "Zn₂SnO₄ ends, before relaxing and in one cell of its face, in Zn, Zn₂O₄ at 0.9 Å, Zn at 1.9 Å", "SrS ends, before relaxing and in one cell of its face, in SrS, SrS at 3.0 Å", "Zn₂SnO₄'s indices are on its ordered cell's axes, and its (001) is the (100) face of its parent spinel"], "other_endings": ["in the same DFT with Zn₂SnO₄ ending in Sn₂O₄, Zn at 1.2 Å, Zn₂O₄ at 2.2 Å, which ranks 0.34 J/m² behind: valence offset +0.51 eV, conduction offset +1.11 eV, dipole −1.06 eV and work of separation 0.92 J/m², with a bare ionisation energy of 6.77 eV for Zn₂SnO₄ and Sr–O nearest across (its joined cell's furthest atom, of S, moved 0.33 Å)"], "bonding": "shortest distance across 2.26 Å (S–Zn, the film's atom first); contacts within 1.17 times their covalent radii and 0.7 Å of both atoms' shortest: S–Zn 5.4 per nm² at 2.26–2.34 Å, Sr–O 5.4 per nm² at 2.67–2.69 Å, Sr–Zn 5.4 per nm² at 3.21–3.32 Å", "structure": {"cell_A": [[5.984, 0.0, 0.0], [0.0, 6.236, 0.0], [0.0, 0.0, 56.0]], "symbols": "O O Sn Sn O O Zn O O Zn Zn O O Zn O O Sn Sn O O Zn O O Zn Zn O O Zn O O Sn Sn O O Zn O O Zn Zn O O Zn O O Sn Sn O O Zn O O Zn Zn O O Zn O O Sn Sn O O Zn O O Zn Zn O O Zn O O Sn Sn O O Zn O O Zn Zn O O Zn Sr S Sr S Sr S Sr S Sr S Sr S Sr S Sr S Sr S Sr S Sr S Sr S", "substrate_atoms": 84, "positions_from_the_learned_potential_A": [[4.64, 4.68, 7.26], [1.34, 4.68, 7.26], [5.98, 6.23, 7.47], [5.98, 3.12, 7.47], [1.32, 1.56, 7.32], [4.66, 1.56, 7.32], [2.99, 4.67, 8.44], [5.98, 0.1, 9.48], [5.98, 3.01, 9.48], [1.52, 1.56, 9.47], [4.45, 1.56, 9.46], [2.99, 3.03, 9.59], [2.99, 0.08, 9.59], [5.98, 4.68, 10.5], [1.6, 1.56, 11.64], [4.38, 1.56, 11.64], [2.99, 3.12, 11.64], [2.99, 6.24, 11.64], [4.38, 4.68, 11.68], [1.6, 4.68, 11.68], [0.0, 1.56, 12.86], [2.99, 3.22, 13.68], [2.99, 6.13, 13.68], [4.49, 4.68, 13.81], [1.5, 4.68, 13.81], [0.0, 6.13, 13.93], [0.0, 3.22, 13.93], [2.99, 1.56, 14.75], [4.59, 4.68, 15.97], [1.4, 4.68, 15.97], [0.0, 0.0, 15.97], [0.0, 3.12, 15.97], [1.4, 1.56, 15.98], [4.59, 1.56, 15.98], [2.99, 4.68, 17.19], [0.0, 0.11, 18.01], [0.0, 3.01, 18.01], [1.5, 1.56, 18.14], [4.49, 1.56, 18.14], [2.99, 3.01, 18.26], [2.99, 0.11, 18.26], [0.0, 4.68, 19.08], [1.59, 1.56, 20.3], [4.39, 1.56, 20.3], [2.99, 3.12, 20.3], [2.99, 0.0, 20.3], [4.39, 4.68, 20.31], [1.59, 4.68, 20.31], [0.0, 1.56, 21.52], [2.99, 3.22, 22.34], [2.99, 6.13, 22.34], [4.49, 4.68, 22.47], [1.5, 4.68, 22.47], [0.0, 6.13, 22.59], [0.0, 3.22, 22.59], [2.99, 1.56, 23.41], [4.59, 4.68, 24.63], [1.4, 4.68, 24.63], [0.0, 0.0, 24.63], [0.0, 3.12, 24.63], [1.4, 1.56, 24.64], [4.59, 1.56, 24.64], [2.99, 4.68, 25.85], [0.0, 0.13, 26.67], [0.0, 3.0, 26.67], [1.53, 1.55, 26.76], [4.48, 1.58, 26.8], [2.98, 3.03, 26.95], [3.02, 0.1, 26.93], [0.05, 4.68, 27.65], [1.6, 1.53, 28.91], [4.35, 1.58, 28.98], [2.92, 3.14, 28.99], [3.0, 6.21, 28.97], [4.42, 4.64, 28.92], [1.57, 4.71, 28.97], [0.07, 1.52, 30.08], [2.69, 3.18, 31.03], [3.32, 6.11, 31.02], [5.14, 4.71, 30.75], [1.77, 4.89, 31.56], [0.27, 6.19, 31.28], [5.53, 2.91, 31.41], [3.88, 1.74, 31.68], [1.14, 4.62, 48.7], [4.14, 4.62, 48.74], [1.15, 1.51, 45.77], [1.15, 4.62, 45.76], [1.14, 4.62, 42.76], [1.14, 1.5, 42.76], [1.14, 1.5, 39.76], [1.14, 4.62, 39.76], [1.18, 4.63, 36.76], [1.11, 1.51, 36.75], [0.93, 1.57, 33.25], [1.28, 4.61, 33.85], [4.14, 1.5, 48.7], [1.14, 1.5, 48.74], [4.14, 4.63, 45.77], [4.14, 1.5, 45.76], [4.13, 1.5, 42.76], [4.13, 4.62, 42.76], [4.13, 4.62, 39.76], [4.13, 1.5, 39.76], [4.11, 1.5, 36.79], [4.17, 4.62, 36.76], [4.23, 4.58, 33.79], [3.98, 1.44, 33.93]], "relaxed_positions_A": [[4.64, 4.68, 7.26], [1.34, 4.68, 7.26], [5.98, 6.23, 7.47], [5.98, 3.12, 7.47], [1.32, 1.56, 7.32], [4.66, 1.56, 7.32], [2.99, 4.67, 8.44], [5.98, 0.1, 9.48], [5.98, 3.01, 9.48], [1.52, 1.56, 9.47], [4.45, 1.56, 9.46], [2.99, 3.03, 9.59], [2.99, 0.08, 9.59], [5.98, 4.68, 10.5], [1.6, 1.56, 11.64], [4.38, 1.56, 11.64], [2.99, 3.12, 11.64], [2.99, 6.24, 11.64], [4.38, 4.68, 11.68], [1.6, 4.68, 11.68], [0.0, 1.56, 12.86], [2.99, 3.22, 13.68], [2.99, 6.13, 13.68], [4.49, 4.68, 13.81], [1.5, 4.68, 13.81], [0.0, 6.13, 13.93], [0.0, 3.22, 13.93], [2.99, 1.56, 14.75], [4.59, 4.68, 15.97], [1.4, 4.68, 15.97], [0.0, 0.0, 15.97], [0.0, 3.12, 15.97], [1.4, 1.56, 15.98], [4.59, 1.56, 15.98], [2.99, 4.68, 17.19], [0.0, 0.11, 18.01], [0.0, 3.01, 18.01], [1.5, 1.56, 18.14], [4.49, 1.56, 18.14], [2.99, 3.01, 18.26], [2.99, 0.11, 18.26], [0.0, 4.68, 19.08], [1.59, 1.56, 20.3], [4.39, 1.56, 20.3], [2.99, 3.12, 20.3], [2.99, 0.0, 20.3], [4.39, 4.68, 20.31], [1.59, 4.68, 20.31], [0.0, 1.56, 21.52], [2.99, 3.22, 22.34], [2.99, 6.13, 22.34], [4.49, 4.68, 22.47], [1.5, 4.68, 22.47], [0.0, 6.13, 22.59], [0.0, 3.22, 22.59], [2.99, 1.56, 23.41], [4.59, 4.68, 24.63], [1.4, 4.68, 24.63], [0.0, 0.0, 24.63], [0.0, 3.12, 24.63], [1.4, 1.56, 24.64], [4.59, 1.56, 24.64], [2.99, 4.68, 25.85], [0.01, 0.12, 26.66], [0.01, 3.0, 26.66], [1.53, 1.55, 26.77], [4.48, 1.58, 26.81], [2.99, 3.03, 26.94], [3.02, 0.09, 26.93], [0.04, 4.68, 27.66], [1.61, 1.53, 28.9], [4.35, 1.58, 28.97], [2.92, 3.14, 28.99], [3.0, 6.21, 28.98], [4.42, 4.64, 28.91], [1.58, 4.71, 28.95], [0.07, 1.51, 30.07], [2.71, 3.19, 31.02], [3.32, 6.11, 31.01], [5.15, 4.7, 30.75], [1.77, 4.89, 31.58], [0.27, 6.18, 31.26], [5.54, 2.9, 31.39], [3.88, 1.74, 31.69], [1.13, 4.63, 48.71], [4.13, 4.63, 48.76], [1.14, 1.51, 45.78], [1.14, 4.63, 45.77], [1.13, 4.63, 42.77], [1.13, 1.51, 42.77], [1.13, 1.51, 39.77], [1.13, 4.63, 39.77], [1.16, 4.63, 36.78], [1.09, 1.52, 36.74], [0.92, 1.56, 33.28], [1.27, 4.61, 33.84], [4.13, 1.51, 48.71], [1.13, 1.51, 48.76], [4.13, 4.63, 45.78], [4.13, 1.51, 45.77], [4.12, 1.51, 42.77], [4.12, 4.63, 42.77], [4.12, 4.63, 39.77], [4.12, 1.51, 39.77], [4.1, 1.51, 36.82], [4.16, 4.62, 36.76], [4.22, 4.59, 33.83], [3.96, 1.44, 33.94]], "largest_force_eV_per_A": 0.03}, "notes_on_the_results": {"warnings": ["Alone, the slab of Zn₂SnO₄ has rearranged, moving an atom of Zn by 2.3 Å. Its bare levels are that slab's, and the work is measured against it."]}, "run_times": ["structure search with the learned potential PET-MAD and D3 (108 atoms): 385 s on 16 vCPUs (AMD EPYC).", "r²SCAN+rVV10 potentials and edges of a bulk crystal in our DFT code, 2 runs (2 to 14 atoms): 4 to 10 s each on 16 vCPUs (AMD EPYC).", "HSE06 band edges of a bulk crystal in our DFT code, 2 runs (2 to 14 atoms): 4 to 15 s each on 16 vCPUs (AMD EPYC).", "r²SCAN+rVV10 relaxation of a slab in our DFT code, 5 runs (24 to 108 atoms): 35 to 493 s each on 16 vCPUs (AMD EPYC).", "r²SCAN+rVV10 single point of a slab in our DFT code, 5 runs (24 to 108 atoms): 9 to 100 s each on 16 vCPUs (AMD EPYC)."]}